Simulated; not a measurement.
{"material": "P6₃22 SrTa₄O₁₁(11-20) on I-42d CdGeAs₂(100)", "family": "junctions of semiconductors and insulators", "design": {"substrate": "CdGeAs2", "film": "SrTa4O11", "fit": 1}, "method": "One abrupt interface between two stoichiometric slabs in vacuum, at 0 K, with the film strained to the substrate. Indices are on the axes of each space group's standard setting. Each crystal was relaxed beforehand in r²SCAN+rVV10 in VASP. The learned potential PET-MAD ranked its faces and endings, and with D3 chose the arrangement, and but for magnetic metals and some other magnets set the film's thinning and inner displacements and each slab's far face, which DFT holds as they are. r²SCAN+rVV10 in our DFT code (PAW, 480 eV, dipole correction) relaxed up to 6 Å on each side of the interface, and the same atoms of each slab alone, for up to three pairs of endings. The values are those of the pair with the highest work of separation less the cost of its two cuts, which is the potential's less what the bare slabs gain in DFT. Band edges are those of the unstrained bulk crystals in HSE06, plus any spin–orbit shift from r²SCAN in VASP, lined up by the atoms' potentials in each slab's middle, and followed to the interface along any field there.", "check_against_measurements": {"summary": "The valence offsets were compared with published measurements on 103 pairs, whatever face was measured, and the conduction offsets on 40, many of them derived from measured gaps. They were 0.91 and 0.93 eV off (root mean square). Half of the valence offsets were within 0.38 eV, but 19 missed by over 1 eV, and the worst by 3.9 eV. Sorted afterwards, those with a face that is said to be made neutral by a partly filled plane, or with a warning of a field, did no better than predicting no change, and those with a gap of over 6 eV were about 1.2 eV off. The work and the dipole are unchecked. About a fifth of the library was added after this comparison: most of its magnets, ordered alloys and semimetals, every crystal of over 24 atoms, and those with Pr, Nd or a noble gas.", "properties": {"valence offset": {"bar": "missed, with a mean error in a change of 0.92 eV, against a bar of 0.35 and 1.76 for predicting no change", "least_change_taken_as_resolved": "0.95 eV"}, "conduction offset": {"bar": "missed, with a mean error in a change of 0.70 eV, against a bar of 0.35 and 1.42 for predicting no change", "least_change_taken_as_resolved": "0.95 eV"}}}, "warnings": ["Only those faces of SrTa₄O₁₁ that have small cells were tried, so it may have one of lower energy.", "Nothing tests how far the two crystals would react in time, or whether this interface could be grown. Other faces, endings or oxygen contents can give very different values."], "caution": "Some of these results are doubtful; see the notes after them.", "substrate": {"formula": "CdGeAs2", "space_group": "I-42d", "lattice_lengths_A": [5.96, 5.96, 11.266], "face": "(100)", "cells_in_the_ending": 1, "outer_planes_before_relaxing": "CdGe, As₃ at 1.4 Å, As at 1.7 Å, Cd₂Ge₂ at 3.0 Å (the cut goes through a plane of Cd₂Ge₂, and leaves it partly filled, with CdGe)", "on_the_relaxed_bare_face": "each element's outermost atom lies at a depth of 0.0 Å for Ge, 1.3 Å for Cd and 1.5 Å for As", "hse06_gap_eV": 0.45, "r2scan_rvv10_gap_without_spin_orbit_coupling_eV": 0.15, "spin_orbit_coupling_included": true, "bare_ionisation_energy_eV": 4.58, "bare_electron_affinity_eV": 4.12}, "film": {"formula": "SrTa4O11", "space_group": "P6_322", "lattice_lengths_A": [6.243, 6.243, 12.349], "face": "(11-20)", "cells_in_the_ending": 1, "outer_planes_before_relaxing": "TaO₄, Sr₂Ta₂O₄ at 0.9 Å, TaO₄ at 1.6 Å, Ta₂O₂ at 1.9 Å (the cut goes through a plane of Ta₃O₆, and leaves it partly filled, with TaO₄)", "on_the_relaxed_bare_face": "each element's outermost atom lies at a depth of 0.0 Å for O, 0.6 Å for Ta and 0.8 Å for Sr", "note": "The lattice lengths are the unstrained crystal's, and the bare levels the strained film's.", "hse06_gap_eV": 4.91, "r2scan_rvv10_gap_without_spin_orbit_coupling_eV": 4.09, "spin_orbit_coupling_included": true, "bare_ionisation_energy_eV": 7.61, "bare_electron_affinity_eV": 2.7}, "fit": "1 cell of SrTa₄O₁₁(11-20) on 2 of CdGeAs₂(100), with [1-100] along [001], in 134.3 Å² and 320 atoms; the film is strained by +4.2% and −3.5% in the plane and −0.8% along its normal", "values": {"valence_offset_eV": -3.75, "conduction_offset_eV": 0.71, "work_of_separation_J_per_m2": 0.86, "shortest_distance_across_A": 1.85, "interface_dipole_eV": -0.71, "alignment": "straddling (type I), with the lower conduction edge in CdGeAs₂ and the higher valence edge in CdGeAs₂"}, "standard_errors": {}, "definitions": {"valence_offset_eV": "The film's valence edge less the substrate's.", "conduction_offset_eV": "The film's conduction edge less the substrate's.", "work_of_separation_J_per_m2": "The energy to part the interface into two relaxed slabs, with the film still strained.", "shortest_distance_across_A": "The shortest distance between an atom of the substrate and one of the film.", "interface_dipole_eV": "How far joining raises the film's levels against the substrate's, from where a common vacuum level puts them."}, "search": ["the learned potential PET-MAD, with D3's dispersion, relaxed 96 placings of 6 pairs of endings, and has a work of separation of 0.92 J/m² for this one", "CdGeAs₂ ends, before relaxing and in one cell of its face, in CdGe, As₃ at 1.4 Å, As at 1.7 Å, Cd₂Ge₂ at 3.0 Å (the cut goes through a plane of Cd₂Ge₂, and leaves it partly filled, with CdGe)", "SrTa₄O₁₁ ends, before relaxing and in one cell of its face, in TaO₄, Sr₂Ta₂O₄ at 0.9 Å, TaO₄ at 1.6 Å, Ta₂O₂ at 1.9 Å (the cut goes through a plane of Ta₃O₆, and leaves it partly filled, with TaO₄)", "SrTa₄O₁₁ is chiral, and the search may have laid it in either hand"], "other_endings": ["in the same DFT with CdGeAs₂ ending in As₂, Cd₂Ge₂ at 1.5 Å, As₃ at 2.9 Å (the cut goes through a plane of As₄, and leaves it partly filled, with As₂) and SrTa₄O₁₁ ending in O₃, Ta₃O₂ at 0.5 Å, O₄ at 0.9 Å, Sr₂Ta₂O₄ at 1.5 Å (the cut goes through a plane of O₆, and leaves it partly filled, with O₃), which ranks 0.11 J/m² behind: valence offset −3.26 eV, conduction offset +1.20 eV, dipole −0.14 eV and work of separation 0.51 J/m², with a bare ionisation energy of 4.97 eV for CdGeAs₂, a bare ionisation energy of 8.08 eV for SrTa₄O₁₁ and O–As nearest across (its joined cell's furthest atom, of As, moved 1.48 Å; less sure, for a rearranged joined cell)", "in the same DFT with SrTa₄O₁₁ ending in Ta₂O₂, O₆ at 0.6 Å, Ta₃O₂ at 1.2 Å, O₄ at 1.5 Å (the cut goes through a plane of Ta₃O₄, and leaves it partly filled, with Ta₂O₂), which ranks 0.17 J/m² behind: valence offset −3.97 eV, conduction offset +0.49 eV, dipole +0.79 eV and work of separation 0.71 J/m², with a bare ionisation energy of 9.33 eV for SrTa₄O₁₁ and O–Ge nearest across (its joined cell's furthest atom, of Ge, moved 2.15 Å; less sure, for a rearranged joined cell and a rearranged bare slab)"], "bonding": "shortest distance across 1.85 Å (O–Ge, the film's atom first); contacts within 1.17 times their covalent radii and 0.7 Å of both atoms' shortest: O–Ge 3.0 per nm² at 1.85–2.00 Å, O–Cd 2.2 per nm² at 2.21–2.43 Å, Ta–As 2.2 per nm² at 2.46–2.91 Å, Sr–As 1.5 per nm² at 3.12–3.15 Å", "structure": {"cell_A": [[0.0, 11.266, 0.0], [-11.92, 0.0, 0.0], [0.0, 0.0, 57.6]], "symbols": "Cd Ge As As As As Cd Cd Ge Ge As As As As Cd Cd Ge Ge As As As As Cd Cd Ge Ge As As As As Cd Cd Ge Ge As As As As Cd Cd Ge Ge As As As As Cd Cd Ge Ge As As As As Cd Cd Ge Ge As As As As Cd Ge Cd Ge As As As As Cd Cd Ge Ge As As As As Cd Cd Ge Ge As As As As Cd Cd Ge Ge As As As As Cd Cd Ge Ge As As As As Cd Cd Ge Ge As As As As Cd Cd Ge Ge As As As As Cd Cd Ge Ge As As As As Cd Ge O O Ta Ta O O O O O O Ta Ta O O Ta O O O O Sr Sr Ta Ta O O O O O O O O Ta O O Ta Ta O O O O O O Ta Ta O O Ta O O O O Sr Sr Ta Ta O O O O O O O O Ta O O Ta Ta O O O O O O Ta Ta O O Ta O O O O Sr Sr Ta Ta O O O O O O O O Ta O O Ta Ta O O O O O O Ta Ta O O Ta O O O O Sr Sr Ta Ta O O O O O O O O Ta O O Ta Ta O O O O O O Ta Ta O O Ta O O O O Sr Sr Ta Ta O O O O O O O O Ta O O Ta Ta O O O O O O Ta Ta O O Ta O O O O Sr Sr Ta Ta O O O O O O O O Ta", "substrate_atoms": 128, "positions_from_the_learned_potential_A": [[-2.93, 8.52, 8.37], [-3.58, 1.93, 7.02], [-3.74, 3.55, 8.75], [-2.01, 1.73, 8.9], [-1.0, 6.93, 8.59], [-4.76, 10.2, 8.91], [-11.82, 2.87, 10.25], [-2.79, 5.8, 10.21], [-0.07, 8.48, 10.22], [-3.06, 0.02, 10.35], [-1.52, 9.88, 11.62], [-4.64, 7.05, 11.71], [-4.35, 1.42, 11.85], [-1.48, 4.24, 11.9], [-2.98, 8.45, 13.25], [-0.0, 11.27, 13.25], [-2.98, 2.82, 13.25], [-0.0, 5.63, 13.25], [-4.47, 4.22, 14.57], [-1.66, 1.41, 14.74], [-1.32, 7.04, 14.74], [-4.47, 9.86, 14.91], [-0.0, 2.82, 16.23], [-2.98, 5.63, 16.23], [-0.0, 8.45, 16.23], [-2.98, 11.27, 16.23], [-1.49, 9.86, 17.55], [-4.64, 7.04, 17.72], [-4.3, 1.41, 17.72], [-1.49, 4.22, 17.89], [-2.98, 8.45, 19.21], [-0.0, 11.27, 19.21], [-2.98, 2.82, 19.21], [-0.0, 5.63, 19.21], [-4.47, 4.22, 20.53], [-1.66, 1.41, 20.7], [-1.32, 7.04, 20.7], [-4.47, 9.86, 20.87], [-0.0, 2.82, 22.19], [-2.98, 5.63, 22.19], [-0.0, 8.45, 22.19], [-2.98, 11.27, 22.19], [-1.49, 9.86, 23.51], [-4.64, 7.04, 23.68], [-4.3, 1.41, 23.68], [-1.49, 4.22, 23.85], [-2.98, 8.45, 25.17], [-0.0, 11.27, 25.17], [-2.98, 2.82, 25.17], [-0.0, 5.63, 25.17], [-4.44, 4.25, 26.5], [-1.63, 1.38, 26.6], [-1.44, 6.97, 26.64], [-4.36, 9.98, 26.84], [-11.86, 2.7, 28.13], [-2.86, 5.48, 28.28], [-0.22, 8.39, 28.2], [-3.03, 0.24, 28.26], [-1.74, 9.89, 29.7], [-4.36, 7.24, 29.63], [-3.74, 1.91, 29.89], [-1.84, 3.53, 29.78], [-7.48, 1.39, 30.14], [-5.85, 5.52, 30.56], [-8.89, 8.52, 8.37], [-9.54, 1.93, 7.02], [-9.7, 3.55, 8.75], [-7.97, 1.73, 8.9], [-6.96, 6.93, 8.59], [-10.72, 10.2, 8.91], [-5.86, 2.87, 10.25], [-8.75, 5.8, 10.21], [-6.03, 8.48, 10.22], [-9.02, 0.02, 10.35], [-7.48, 9.88, 11.62], [-10.6, 7.05, 11.71], [-10.31, 1.42, 11.85], [-7.44, 4.24, 11.9], [-8.94, 8.45, 13.25], [-5.96, 11.27, 13.25], [-8.94, 2.82, 13.25], [-5.96, 5.63, 13.25], [-10.43, 4.22, 14.57], [-7.62, 1.41, 14.74], [-7.28, 7.04, 14.74], [-10.43, 9.86, 14.91], [-5.96, 2.82, 16.23], [-8.94, 5.63, 16.23], [-5.96, 8.45, 16.23], [-8.94, 11.27, 16.23], [-7.45, 9.86, 17.55], [-10.6, 7.04, 17.72], [-10.26, 1.41, 17.72], [-7.45, 4.22, 17.89], [-8.94, 8.45, 19.21], [-5.96, 11.27, 19.21], [-8.94, 2.82, 19.21], [-5.96, 5.63, 19.21], [-10.43, 4.22, 20.53], [-7.62, 1.41, 20.7], [-7.28, 7.04, 20.7], [-10.43, 9.86, 20.87], [-5.96, 2.82, 22.19], [-8.94, 5.63, 22.19], [-5.96, 8.45, 22.19], [-8.94, 11.27, 22.19], [-7.45, 9.86, 23.51], [-10.6, 7.04, 23.68], [-10.26, 1.41, 23.68], [-7.45, 4.22, 23.85], [-8.94, 8.45, 25.17], [-5.96, 11.27, 25.17], [-8.94, 2.82, 25.17], [-5.96, 5.63, 25.17], [-10.41, 4.24, 26.52], [-7.66, 1.36, 26.67], [-7.21, 7.12, 26.65], [-10.65, 9.69, 26.73], [-5.8, 2.84, 28.21], [-8.81, 5.64, 28.1], [-5.84, 8.55, 28.13], [-9.1, 11.03, 27.95], [-7.45, 9.94, 29.33], [-10.69, 7.01, 29.42], [-10.08, 1.25, 29.63], [-7.62, 4.11, 29.86], [-11.68, 11.06, 31.01], [-11.31, 3.72, 31.34], [-0.94, 10.98, 50.58], [-10.05, 3.72, 50.58], [-11.45, 11.01, 49.53], [-11.46, 3.7, 49.53], [-11.46, 1.72, 49.17], [-1.46, 3.74, 49.71], [-9.52, 10.97, 49.71], [-6.93, 4.94, 49.67], [-4.04, 9.77, 49.65], [-5.5, 7.36, 49.49], [-5.49, 9.14, 48.83], [-5.49, 5.58, 48.83], [-7.19, 9.92, 49.05], [-3.79, 4.81, 49.04], [-5.5, 1.73, 48.13], [-11.58, 9.12, 48.83], [-11.33, 5.59, 48.83], [-7.22, 1.37, 48.79], [-3.77, 2.09, 48.79], [-8.39, 3.63, 48.3], [-2.59, 11.09, 48.3], [-2.52, 3.63, 48.11], [-8.46, 11.08, 48.11], [-5.91, 3.58, 47.75], [-0.13, 11.17, 47.66], [-10.85, 3.54, 47.66], [-5.08, 11.14, 47.76], [-1.43, 2.16, 47.36], [-9.55, 1.29, 47.36], [-5.57, 6.05, 46.99], [-5.42, 8.67, 46.98], [-11.45, 1.72, 46.96], [-1.37, 4.89, 47.09], [-9.62, 9.82, 47.09], [-11.42, 5.46, 46.95], [-11.49, 9.25, 46.96], [-11.45, 7.36, 46.63], [-1.42, 9.35, 46.39], [-9.57, 5.37, 46.39], [-7.32, 10.9, 46.39], [-3.66, 3.82, 46.39], [-5.49, 1.73, 46.2], [-5.48, 3.77, 45.72], [-5.5, 10.94, 45.72], [-7.36, 4.23, 45.73], [-3.63, 10.5, 45.73], [-5.5, 7.36, 45.49], [-11.58, 2.97, 45.43], [-11.33, 0.49, 45.42], [-7.39, 7.04, 45.32], [-3.61, 7.68, 45.32], [-8.52, 9.26, 44.82], [-2.46, 5.46, 44.82], [-2.5, 9.22, 44.77], [-8.49, 5.49, 44.77], [-5.93, 9.26, 44.7], [-11.83, 5.52, 44.81], [-11.08, 9.2, 44.81], [-5.06, 5.46, 44.7], [-1.43, 7.7, 44.09], [-9.56, 7.01, 44.09], [-5.44, 0.46, 44.0], [-5.55, 3.0, 44.0], [-11.45, 7.36, 43.92], [-1.39, 10.52, 43.78], [-9.6, 4.2, 43.79], [-11.45, 11.06, 43.7], [-11.46, 3.66, 43.7], [-11.45, 1.73, 43.12], [-1.4, 3.8, 43.24], [-9.59, 10.92, 43.24], [-7.36, 5.28, 43.12], [-3.62, 9.43, 43.12], [-5.5, 7.36, 43.26], [-5.5, 9.29, 42.67], [-5.49, 5.42, 42.67], [-7.35, 9.84, 42.59], [-3.64, 4.88, 42.59], [-5.49, 1.73, 42.45], [-11.45, 8.63, 42.37], [-11.46, 6.09, 42.37], [-7.38, 1.37, 42.29], [-3.61, 2.08, 42.29], [-8.47, 3.57, 41.64], [-2.51, 11.15, 41.64], [-2.51, 3.58, 41.63], [-8.47, 11.14, 41.64], [-5.88, 3.62, 41.63], [-11.84, 11.1, 41.64], [-11.06, 3.62, 41.64], [-5.11, 11.1, 41.63], [-1.43, 2.07, 40.99], [-9.56, 1.38, 40.99], [-5.44, 6.09, 40.91], [-5.55, 8.63, 40.91], [-11.45, 1.73, 40.82], [-1.39, 4.89, 40.69], [-9.6, 9.83, 40.69], [-11.45, 5.42, 40.61], [-11.46, 9.29, 40.61], [-11.45, 7.36, 40.02], [-1.4, 9.44, 40.14], [-9.59, 5.29, 40.15], [-7.36, 10.92, 40.03], [-3.62, 3.8, 40.03], [-5.5, 1.73, 40.16], [-5.5, 3.66, 39.57], [-5.49, 11.06, 39.57], [-7.35, 4.21, 39.5], [-3.64, 10.52, 39.5], [-5.49, 7.36, 39.36], [-11.45, 3.0, 39.28], [-11.46, 0.46, 39.27], [-7.38, 7.01, 39.19], [-3.61, 7.72, 39.2], [-8.47, 9.21, 38.54], [-2.51, 5.51, 38.54], [-2.51, 9.22, 38.54], [-8.47, 5.5, 38.54], [-5.88, 9.26, 38.54], [-11.84, 5.47, 38.54], [-11.06, 9.25, 38.54], [-5.11, 5.46, 38.54], [-1.43, 7.7, 37.9], [-9.56, 7.01, 37.9], [-5.44, 0.46, 37.81], [-5.55, 3.0, 37.81], [-11.45, 7.36, 37.73], [-1.39, 10.52, 37.59], [-9.6, 4.2, 37.59], [-11.45, 11.06, 37.51], [-11.46, 3.66, 37.51], [-11.43, 1.73, 36.94], [-1.43, 3.8, 37.08], [-9.58, 10.89, 37.0], [-7.35, 5.31, 36.9], [-3.6, 9.52, 36.94], [-5.49, 7.39, 37.01], [-5.47, 9.48, 36.56], [-5.49, 5.52, 36.49], [-7.34, 9.79, 36.29], [-3.68, 4.88, 36.39], [-5.5, 1.75, 36.29], [-11.46, 8.64, 36.11], [-11.56, 6.07, 36.23], [-7.37, 1.34, 36.05], [-3.61, 2.06, 36.07], [-8.53, 3.46, 35.52], [-2.54, 11.12, 35.36], [-2.48, 3.55, 35.49], [-8.49, 11.12, 35.4], [-5.92, 3.64, 35.51], [-0.01, 11.04, 35.47], [-11.12, 3.62, 35.38], [-5.12, 11.14, 35.35], [-1.43, 2.06, 34.78], [-9.62, 1.34, 34.77], [-5.44, 5.87, 34.47], [-5.1, 8.62, 34.9], [-11.5, 1.59, 34.4], [-1.43, 4.92, 34.48], [-9.61, 9.8, 34.41], [-11.5, 5.39, 34.52], [-11.46, 9.38, 34.34], [-11.48, 7.34, 33.9], [-1.51, 9.35, 33.66], [-9.51, 5.37, 34.28], [-7.42, 11.03, 33.75], [-3.59, 3.81, 33.9], [-5.48, 1.87, 33.83], [-5.46, 3.77, 33.56], [-5.6, 11.2, 33.12], [-7.36, 4.22, 33.25], [-3.73, 10.48, 32.76], [-5.63, 7.67, 33.4], [-11.41, 2.74, 32.88], [-11.67, 0.11, 33.18], [-7.57, 7.5, 34.03], [-3.77, 7.58, 32.74], [-8.53, 9.33, 32.19], [-2.55, 5.34, 32.26], [-2.61, 9.0, 32.21], [-8.18, 6.0, 33.11], [-6.03, 9.27, 32.5], [-11.75, 5.35, 32.4], [-11.01, 9.09, 32.23], [-6.56, 6.55, 31.95], [-1.37, 7.56, 31.61], [-9.39, 6.81, 31.99], [-6.0, 0.68, 31.57], [-4.95, 4.51, 31.83], [-11.4, 7.26, 31.79]], "relaxed_positions_A": [[-2.93, 8.52, 8.37], [-3.58, 1.93, 7.02], [-3.74, 3.55, 8.75], [-2.01, 1.73, 8.9], [-1.0, 6.93, 8.59], [-4.76, 10.2, 8.91], [-11.82, 2.87, 10.25], [-2.79, 5.8, 10.21], [-0.07, 8.48, 10.22], [-3.06, 0.02, 10.35], [-1.52, 9.88, 11.62], [-4.64, 7.05, 11.71], [-4.35, 1.42, 11.85], [-1.48, 4.24, 11.9], [-2.98, 8.45, 13.25], [0.0, 11.27, 13.25], [-2.98, 2.82, 13.25], [0.0, 5.63, 13.25], [-4.47, 4.22, 14.57], [-1.66, 1.41, 14.74], [-1.32, 7.04, 14.74], [-4.47, 9.86, 14.91], [0.0, 2.82, 16.23], [-2.98, 5.63, 16.23], [0.0, 8.45, 16.23], [-2.98, 11.27, 16.23], [-1.49, 9.86, 17.55], [-4.64, 7.04, 17.72], [-4.3, 1.41, 17.72], [-1.49, 4.22, 17.89], [-2.98, 8.45, 19.21], [0.0, 11.27, 19.21], [-2.98, 2.82, 19.21], [0.0, 5.63, 19.21], [-4.47, 4.22, 20.53], [-1.66, 1.41, 20.7], [-1.32, 7.04, 20.7], [-4.47, 9.86, 20.87], [0.0, 2.82, 22.19], [-2.98, 5.63, 22.19], [0.0, 8.45, 22.19], [-2.98, 11.27, 22.19], [-1.49, 9.86, 23.51], [-4.64, 7.04, 23.68], [-4.3, 1.41, 23.68], [-1.49, 4.22, 23.85], [-2.98, 8.45, 25.17], [0.0, 11.27, 25.17], [-2.98, 2.82, 25.17], [0.0, 5.63, 25.17], [-4.45, 4.24, 26.5], [-1.66, 1.35, 26.61], [-1.44, 6.97, 26.62], [-4.38, 9.96, 26.85], [-11.88, 2.69, 28.11], [-2.78, 5.42, 28.24], [-0.25, 8.44, 28.17], [-3.05, 0.21, 28.26], [-1.79, 9.88, 29.7], [-4.31, 7.17, 29.58], [-3.75, 1.87, 29.95], [-1.84, 3.5, 29.84], [-7.48, 1.66, 30.19], [-5.79, 5.48, 30.51], [-8.89, 8.52, 8.37], [-9.54, 1.93, 7.02], [-9.7, 3.55, 8.75], [-7.97, 1.73, 8.9], [-6.96, 6.93, 8.59], [-10.72, 10.2, 8.91], [-5.86, 2.87, 10.25], [-8.75, 5.8, 10.21], [-6.03, 8.48, 10.22], [-9.02, 0.02, 10.35], [-7.48, 9.88, 11.62], [-10.6, 7.05, 11.71], [-10.31, 1.42, 11.85], [-7.44, 4.24, 11.9], [-8.94, 8.45, 13.25], [-5.96, 11.27, 13.25], [-8.94, 2.82, 13.25], [-5.96, 5.63, 13.25], [-10.43, 4.22, 14.57], [-7.62, 1.41, 14.74], [-7.28, 7.04, 14.74], [-10.43, 9.86, 14.91], [-5.96, 2.82, 16.23], [-8.94, 5.63, 16.23], [-5.96, 8.45, 16.23], [-8.94, 11.27, 16.23], [-7.45, 9.86, 17.55], [-10.6, 7.04, 17.72], [-10.26, 1.41, 17.72], [-7.45, 4.22, 17.89], [-8.94, 8.45, 19.21], [-5.96, 11.27, 19.21], [-8.94, 2.82, 19.21], [-5.96, 5.63, 19.21], [-10.43, 4.22, 20.53], [-7.62, 1.41, 20.7], [-7.28, 7.04, 20.7], [-10.43, 9.86, 20.87], [-5.96, 2.82, 22.19], [-8.94, 5.63, 22.19], [-5.96, 8.45, 22.19], [-8.94, 11.27, 22.19], [-7.45, 9.86, 23.51], [-10.6, 7.04, 23.68], [-10.26, 1.41, 23.68], [-7.45, 4.22, 23.85], [-8.94, 8.45, 25.17], [-5.96, 11.27, 25.17], [-8.94, 2.82, 25.17], [-5.96, 5.63, 25.17], [-10.4, 4.24, 26.53], [-7.68, 1.37, 26.7], [-7.21, 7.1, 26.68], [-10.62, 9.72, 26.77], [-5.64, 2.51, 28.07], [-8.82, 5.66, 28.15], [-5.84, 8.52, 28.15], [-9.07, 11.03, 28.05], [-7.37, 10.0, 29.39], [-10.85, 6.93, 29.37], [-10.06, 1.26, 29.67], [-7.89, 4.36, 30.24], [-11.71, 11.06, 30.97], [-11.37, 3.74, 31.29], [-0.91, 10.98, 50.55], [-10.02, 3.72, 50.55], [-11.42, 11.01, 49.5], [-11.43, 3.7, 49.51], [-11.43, 1.72, 49.14], [-1.43, 3.73, 49.68], [-9.49, 10.97, 49.68], [-6.9, 4.93, 49.64], [-4.01, 9.76, 49.63], [-5.47, 7.35, 49.46], [-5.47, 9.13, 48.8], [-5.46, 5.58, 48.8], [-7.16, 9.91, 49.02], [-3.76, 4.81, 49.02], [-5.47, 1.72, 48.1], [-11.55, 9.12, 48.8], [-11.3, 5.59, 48.8], [-7.19, 1.36, 48.76], [-3.74, 2.09, 48.76], [-8.36, 3.63, 48.27], [-2.56, 11.09, 48.27], [-2.49, 3.63, 48.08], [-8.43, 11.08, 48.08], [-5.88, 3.58, 47.73], [-0.1, 11.17, 47.63], [-10.82, 3.54, 47.63], [-5.05, 11.13, 47.73], [-1.4, 2.16, 47.34], [-9.52, 1.28, 47.33], [-5.54, 6.04, 46.96], [-5.39, 8.67, 46.96], [-11.42, 1.72, 46.93], [-1.34, 4.89, 47.06], [-9.59, 9.82, 47.07], [-11.39, 5.46, 46.93], [-11.46, 9.24, 46.93], [-11.42, 7.35, 46.6], [-1.39, 9.35, 46.36], [-9.54, 5.37, 46.37], [-7.29, 10.89, 46.37], [-3.63, 3.82, 46.36], [-5.47, 1.72, 46.17], [-5.45, 3.77, 45.7], [-5.47, 10.94, 45.7], [-7.33, 4.22, 45.7], [-3.6, 10.5, 45.71], [-5.47, 7.35, 45.47], [-11.55, 2.96, 45.4], [-11.3, 0.49, 45.4], [-7.36, 7.04, 45.29], [-3.58, 7.68, 45.3], [-8.5, 9.26, 44.79], [-2.43, 5.45, 44.79], [-2.47, 9.22, 44.74], [-8.46, 5.49, 44.74], [-5.9, 9.26, 44.67], [-11.8, 5.52, 44.78], [-11.05, 9.2, 44.79], [-5.03, 5.45, 44.67], [-1.4, 7.7, 44.06], [-9.53, 7.01, 44.06], [-5.41, 0.45, 43.98], [-5.52, 2.99, 43.97], [-11.43, 7.36, 43.89], [-1.36, 10.52, 43.76], [-9.57, 4.2, 43.76], [-11.42, 11.05, 43.68], [-11.43, 3.65, 43.68], [-11.42, 1.72, 43.09], [-1.37, 3.8, 43.21], [-9.56, 10.92, 43.22], [-7.34, 5.28, 43.1], [-3.6, 9.43, 43.1], [-5.47, 7.36, 43.23], [-5.47, 9.29, 42.64], [-5.46, 5.42, 42.64], [-7.32, 9.83, 42.57], [-3.61, 4.88, 42.57], [-5.46, 1.72, 42.43], [-11.42, 8.63, 42.35], [-11.43, 6.09, 42.34], [-7.35, 1.37, 42.26], [-3.58, 2.08, 42.26], [-8.44, 3.57, 41.61], [-2.48, 11.14, 41.61], [-2.48, 3.58, 41.61], [-8.44, 11.13, 41.61], [-5.85, 3.62, 41.61], [-11.81, 11.1, 41.61], [-11.04, 3.62, 41.61], [-5.08, 11.09, 41.61], [-1.4, 2.07, 40.97], [-9.53, 1.38, 40.97], [-5.41, 6.09, 40.88], [-5.52, 8.62, 40.88], [-11.43, 1.72, 40.8], [-1.36, 4.88, 40.66], [-9.57, 9.83, 40.66], [-11.42, 5.42, 40.58], [-11.43, 9.29, 40.58], [-11.42, 7.36, 39.99], [-1.37, 9.43, 40.12], [-9.56, 5.28, 40.12], [-7.34, 10.91, 40.0], [-3.6, 3.8, 40.0], [-5.47, 1.72, 40.14], [-5.47, 3.66, 39.55], [-5.46, 11.05, 39.55], [-7.32, 4.2, 39.47], [-3.61, 10.51, 39.47], [-5.46, 7.36, 39.33], [-11.42, 3.0, 39.25], [-11.43, 0.45, 39.25], [-7.35, 7.0, 39.17], [-3.58, 7.71, 39.17], [-8.44, 9.2, 38.52], [-2.48, 5.51, 38.52], [-2.48, 9.21, 38.51], [-8.44, 5.5, 38.51], [-5.85, 9.25, 38.51], [-11.81, 5.46, 38.52], [-11.04, 9.25, 38.52], [-5.08, 5.46, 38.51], [-1.4, 7.7, 37.87], [-9.53, 7.01, 37.87], [-5.41, 0.45, 37.78], [-5.52, 2.99, 37.78], [-11.43, 7.36, 37.7], [-1.36, 10.52, 37.57], [-9.57, 4.2, 37.57], [-11.42, 11.05, 37.48], [-11.43, 3.65, 37.48], [-11.41, 1.72, 36.95], [-1.4, 3.8, 37.09], [-9.55, 10.9, 37.01], [-7.31, 5.31, 36.89], [-3.58, 9.5, 36.93], [-5.46, 7.38, 37.03], [-5.45, 9.49, 36.53], [-5.45, 5.52, 36.46], [-7.33, 9.8, 36.31], [-3.64, 4.88, 36.38], [-5.47, 1.75, 36.23], [-11.44, 8.65, 36.12], [-11.46, 6.06, 36.21], [-7.36, 1.35, 36.04], [-3.58, 2.06, 36.08], [-8.51, 3.5, 35.45], [-2.52, 11.12, 35.31], [-2.43, 3.55, 35.48], [-8.48, 11.14, 35.38], [-5.87, 3.64, 35.51], [0.02, 11.04, 35.46], [-11.08, 3.63, 35.39], [-5.09, 11.13, 35.35], [-1.4, 2.06, 34.78], [-9.61, 1.34, 34.75], [-5.37, 5.85, 34.47], [-5.18, 8.58, 34.91], [-11.48, 1.59, 34.35], [-1.39, 4.92, 34.49], [-9.61, 9.82, 34.41], [-11.45, 5.4, 34.47], [-11.46, 9.39, 34.32], [-11.44, 7.34, 33.9], [-1.52, 9.34, 33.69], [-9.55, 5.2, 33.95], [-7.4, 11.04, 33.77], [-3.54, 3.79, 33.89], [-5.43, 1.85, 33.9], [-5.42, 3.75, 33.55], [-5.59, 11.2, 33.1], [-7.28, 4.15, 33.28], [-3.73, 10.52, 32.78], [-5.7, 7.64, 33.38], [-11.42, 2.76, 32.86], [-11.67, 0.1, 33.17], [-7.6, 7.3, 33.84], [-3.8, 7.6, 32.77], [-8.55, 9.32, 32.2], [-2.54, 5.38, 32.27], [-2.64, 9.0, 32.23], [-8.2, 5.83, 32.74], [-6.05, 9.28, 32.51], [-11.81, 5.38, 32.35], [-11.05, 9.1, 32.24], [-6.46, 6.57, 31.85], [-1.41, 7.59, 31.63], [-9.46, 6.9, 31.89], [-6.03, 0.75, 31.59], [-4.92, 4.45, 31.8], [-11.42, 7.28, 31.73]], "largest_force_eV_per_A": 0.05}, "notes_on_the_results": {"known_limit": "Our DFT code often warns that a k-mesh, which is shifted off Γ, lacks the crystal's symmetry. For 107 bulk crystals with that warning, the HSE06 gaps were within 0.1 eV of VASP's. Its effect on the slabs is untested. ", "warnings": ["CdGeAs₂'s bare levels, and so the dipole, are those of its partly filled plane, and may be far from a real surface's. So may the line-up, where the crystals hardly bond.", "SrTa₄O₁₁'s bare levels, and so the dipole, are those of its partly filled plane, and may be far from a real surface's. So may the line-up, where the crystals hardly bond.", "The joined cell has rearranged, moving an atom of Cd in CdGeAs₂ by 2.4 Å and an atom of O in SrTa₄O₁₁ by 1.8 Å, and another search could end elsewhere.", "The crystals have begun to react or mix, and the values include that. These atoms have lost at least half of their shortest bonds to their own crystal, and are bonded to the other: 1 Ge of CdGeAs₂ (from As to O).", "Alone, the slab of CdGeAs₂ has rearranged, moving an atom of Ge by 1.3 Å. Its bare levels are that slab's, and the work is measured against it.", "Alone, the slab of SrTa₄O₁₁ has rearranged, moving an atom of O by 2.1 Å. Its bare levels are that slab's, and the work is measured against it."]}, "run_times": ["structure search with the learned potential PET-MAD and D3 (320 atoms): 1,699 s on 16 vCPUs (Intel Xeon).", "r²SCAN+rVV10 potentials and edges of a bulk crystal in our DFT code, 2 runs (8 to 32 atoms): 8 to 9 s each on 16 vCPUs (AMD EPYC).", "HSE06 band edges of a bulk crystal in our DFT code (8 atoms): 21 s on 16 vCPUs (AMD EPYC).", "HSE06 band edges of a bulk crystal in our DFT code (32 atoms): 24 s on 60 vCPUs (AMD EPYC).", "r²SCAN+rVV10 relaxation of a slab in our DFT code, 10 runs (128 to 320 atoms): 336 to 4,108 s each on 16 vCPUs (Intel Xeon).", "r²SCAN+rVV10 single point of a slab in our DFT code, 8 runs (128 to 320 atoms): 112 to 892 s each on 16 vCPUs (Intel Xeon)."]}